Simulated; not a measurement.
{"formula": "Ba3Pt2InO9", "space_group": "P6_3/mmc", "property": "Bader charges", "method": {"name": "r²SCAN, with Bader's analysis of the density", "program": "our DFT code", "known_error": "In our tests on over 100 crystals, our DFT code's and VASP's mean charges of an element differed by 0.01 e in the median, and by about 0.3 e at most, in perchlorates, where our DFT code's match a calculation with all the electrons."}, "notes": ["Sites are numbered by element in the order of the structure's list, and are given only where an element's atoms differ by 0.05 e or more.", "A Bader charge is not an oxidation state: in a salt it's usually smaller, and in an alloy it also counts how the atoms share the space.", "Our own script averages the atoms' charges, and gives any maximum of the density on a bond between two like atoms of a non-metal or metalloid to those atoms.", "Electrons between the atoms, as in an electride, count as an atom's unless the density has a maximum there.", "The values leave out spin–orbit coupling.", "The remaining notes are on the crystal's structure and ground state.", "Without a U, r²SCAN can turn an insulating oxide or halide with moments into a metal.", "r²SCAN can give a metal moments that are too large, or that the real one lacks, and can choose the wrong order."], "caution": "The crystal's structure or ground state is in some doubt; see the notes after the results.", "values": {"mean_charges_e": {"Ba": 1.62, "Pt": 1.65, "In": 2.06, "O": -1.13}, "charges_of_unlike_sites_e": {"O1": -1.01, "O2": -1.2}, "mean_basin_volumes_Å3": {"Ba": 22.8, "Pt": 11.8, "In": 10.4, "O": 12.7}}, "structure": {"cell": {"a": 5.834, "c": 14.732}, "sites": [["Ba", "2b", 0, 0, 0.25], ["Ba", "4f", "1/3", "2/3", 0.0855], ["Pt", "4f", "1/3", "2/3", 0.6577], ["In", "2a", 0, 0, 0], ["O", "6h", 0.5176, 0.0352, 0.25], ["O", "12k", 0.1707, 0.3414, 0.5828]], "relaxed_in": "r²SCAN", "starting_structure": "a guess, made by putting other elements into another crystal's structure, and relaxing or resizing it with learned potentials"}, "ground_state": {"method": "r²SCAN", "program": "our DFT code", "energy_above_hull_meV_per_atom": 2, "magnetic_order": "ferromagnetic", "kind_of_order_is_decided_in_this_method": false}, "notes_on_the_results": {"notes": ["The remaining notes are on the crystal's structure and ground state.", "The magnetic order is undecided, since the lowest states are too close to rank with confidence.", "The ground state's Fermi level lies about 0.3 eV below a gap of about 1.5 eV, with 2 holes between them for every 30 atoms."]}, "run_times": {"this_property": ["Our DFT code, r²SCAN single point with Bader charges (30 atoms, 324 k-points, spin-polarised): 69 s on 16 vCPUs (AMD EPYC)."]}}